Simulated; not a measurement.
{"formula": "BeInCl3", "space_group": "C2/m", "property": "band gap", "method": {"name": "HSE06, without phonons or spin–orbit coupling, but for the values that name the coupling", "program": "dft", "known_error": "In our tests on 31 oxides and halides of Zn, Cd, Ga, In, Ge, Sn or Sb, HSE06's gap was nearly always narrower than the measured one, by 0.55 eV on average."}, "notes": ["Coordinates of k are in the reciprocal axes of the conventional cell."], "caution": "The crystal's structure or ground state is in some doubt; see the notes after the results.", "values": {"band_gap_eV": 3.88, "gap_type": "direct", "valence_top_at": "zone-boundary point k = (1, 0, 0)", "conduction_bottom_at": "zone-boundary point k = (1, 0, 0)", "least_direct_gap_eV": 3.88, "band_gap_with_spin_orbit_eV": 3.85}, "structure": {"cell": {"a": 10.652, "b": 8.75, "c": 5.187, "beta": 92.33}, "sites": [["Be", "4g", 0, 0.156, 0], ["In", "4i", 0.327, 0, 0.2227], ["Cl", "4i", 0.1009, 0, 0.7894], ["Cl", "8j", 0.1141, 0.2809, 0.225]], "relaxed_in": "r²SCAN+rVV10", "starting_structure": "a guess, made by putting other elements into another crystal's structure, and relaxing or resizing it with learned potentials"}, "ground_state": {"method": "r²SCAN+rVV10", "program": "dft", "energy_above_hull_meV_per_atom": 0, "band_gap_eV": 3.32, "magnetic_order": "none"}, "notes_on_the_results": {"notes": ["The gap with spin–orbit coupling is HSE06's, less the 0.03 eV that the coupling takes from the gap in r²SCAN on this structure.", "The remaining notes are on the crystal's structure and ground state.", "Learned potentials relaxed some other structures of this formula and put them higher, and DFT didn't calculate them, so one may still be lower."]}, "run_times": {"this_property": ["HSE06 single point with band energies (10 atoms, 36 k-points, bands at 3 k-points): 13 s on 16 vCPUs (Intel Xeon).", "r²SCAN single point, 2 runs (10 atoms): 12 s (48 k-points) and 25 s (180 k-points) on 4 vCPUs (Intel Xeon).", "r²SCAN single point with band energies (10 atoms, 48 k-points, bands at 87 k-points): 9 s on 16 vCPUs (Intel Xeon).", "r²SCAN single point with band energies (10 atoms, 48 k-points, bands at 5 k-points): 13 s on 4 vCPUs (Intel Xeon).", "r²SCAN+SOC single point with band energies (10 atoms, 48 k-points, with a search for the band edges over many further k-points): 6 s on 16 vCPUs (AMD EPYC).", "Together these used 11 vCPU-minutes.", "Of these, the runs added for a study of the band edges with spin–orbit coupling (methods run: r²SCAN, r²SCAN+SOC) used 7.3 vCPU-minutes.", "A calculation may also rest on runs that weren't added for it."]}}